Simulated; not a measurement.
{"material": "R-3m Bi₂Te₃(0001) on I4/mmm K₂MgH₄(001)", "family": "junctions of semiconductors and insulators", "design": {"substrate": "K2MgH4", "film": "Bi2Te3", "fit": 1}, "method": "One abrupt interface between two stoichiometric slabs in vacuum, at 0 K, with the film strained to the substrate. Indices are on the axes of each space group's standard setting. Each crystal was relaxed beforehand in r²SCAN+rVV10 in VASP. The learned potential PET-MAD ranked its faces and endings, and with D3 chose the arrangement, and but for magnetic metals and some other magnets set the film's thinning and inner displacements and each slab's far face, which DFT holds as they are. r²SCAN+rVV10 in our DFT code (PAW, 480 eV, dipole correction) relaxed up to 6 Å on each side of the interface, and the same atoms of each slab alone, for up to three pairs of endings. The values are those of the pair with the highest work of separation less the cost of its two cuts, which is the potential's less what the bare slabs gain in DFT. Band edges are those of the unstrained bulk crystals in HSE06, plus any spin–orbit shift, lined up by the atoms' potentials in each slab's middle, and followed to the interface along any field there. The spin–orbit shifts of Bi₂Te₃ are HSE06's own, on that build. They're how far the whole zone's edges move, against the mean potential, when the coupling is turned on.", "check_against_measurements": {"summary": "The valence offsets were compared with published measurements on 103 pairs, whatever face was measured, and the conduction offsets on 40, many of them derived from measured gaps. They were 0.91 and 0.93 eV off (root mean square). Half of the valence offsets were within 0.38 eV, but 19 missed by over 1 eV, and the worst by 3.9 eV. Sorted afterwards, those with a face that is said to be made neutral by a partly filled plane, or with a warning of a field, did no better than predicting no change, and those with a gap of over 6 eV were about 1.2 eV off. The work and the dipole are unchecked. About a fifth of the library was added after this comparison: most of its magnets, ordered alloys and semimetals, every crystal of over 24 atoms, and those with Pr, Nd or a noble gas.", "properties": {"valence offset": {"bar": "missed, with a mean error in a change of 0.92 eV, against a bar of 0.35 and 1.76 for predicting no change", "least_change_taken_as_resolved": "0.95 eV"}, "conduction offset": {"bar": "missed, with a mean error in a change of 0.70 eV, against a bar of 0.35 and 1.42 for predicting no change", "least_change_taken_as_resolved": "0.95 eV"}}}, "known_limit": "Our DFT code often warns that a k-mesh, which is shifted off Γ, lacks the crystal's symmetry. For 107 bulk crystals with that warning, the HSE06 gaps were within 0.1 eV of VASP's. Its effect on the slabs is untested.", "warnings": ["Nothing tests how far the two crystals would react in time, or whether this interface could be grown. Other faces, endings or oxygen contents can give very different values."], "caution": "Some of these results are doubtful; see the notes after them.", "substrate": {"formula": "K2MgH4", "space_group": "I4/mmm", "lattice_lengths_A": [3.986, 3.986, 13.451], "face": "(001)", "cells_in_the_ending": 1, "outer_planes_before_relaxing": "KH, MgH₂ at 2.0 Å", "on_the_relaxed_bare_face": "each element's outermost atom lies at a depth of 0.0 Å for H, 0.0 Å for K and 2.0 Å for Mg", "hse06_gap_eV": 4.55, "r2scan_rvv10_gap_without_spin_orbit_coupling_eV": 4.06, "spin_orbit_coupling_included": false, "bare_ionisation_energy_eV": 4.19, "bare_electron_affinity_eV": -0.36}, "film": {"formula": "Bi2Te3", "space_group": "R-3m", "lattice_lengths_A": [4.393, 4.393, 31.582], "face": "(0001)", "cells_in_the_ending": 1, "outer_planes_before_relaxing": "Te, Bi at 1.7 Å", "on_the_relaxed_bare_face": "each element's outermost atom lies at a depth of 0.0 Å for Te and 1.6 Å for Bi", "note": "The lattice lengths are the unstrained crystal's, and the bare levels the strained film's.", "hse06_gap_eV": 0.08, "r2scan_rvv10_gap_without_spin_orbit_coupling_eV": 0.72, "spin_orbit_coupling_included": true, "bare_ionisation_energy_eV": 5.46, "bare_electron_affinity_eV": 5.38}, "fit": "7 cells of Bi₂Te₃(0001) on 8 of K₂MgH₄(001), with [10-10] along [010], in 127.1 Å² and 273 atoms; the film is strained by +4.8% and +3.7% in the plane and −5.8% along its normal", "values": {"valence_offset_eV": -0.11, "conduction_offset_eV": -4.57, "work_of_separation_J_per_m2": 0.21, "shortest_distance_across_A": 3.52, "interface_dipole_eV": 1.17, "alignment": "a broken gap (type III), with the lower conduction edge in Bi₂Te₃ and the higher valence edge in K₂MgH₄"}, "standard_errors": {}, "definitions": {"valence_offset_eV": "The film's valence edge less the substrate's.", "conduction_offset_eV": "The film's conduction edge less the substrate's.", "work_of_separation_J_per_m2": "The energy to part the interface into two relaxed slabs, with the film still strained.", "shortest_distance_across_A": "The shortest distance between an atom of the substrate and one of the film.", "interface_dipole_eV": "How far joining raises the film's levels against the substrate's, from where a common vacuum level puts them."}, "search": ["the learned potential PET-MAD, with D3's dispersion, relaxed 32 placings, and has a work of separation of 0.44 J/m² for this one", "K₂MgH₄ ends, before relaxing and in one cell of its face, in KH, MgH₂ at 2.0 Å", "Bi₂Te₃ ends, before relaxing and in one cell of its face, in Te, Bi at 1.7 Å"], "other_endings": [], "bonding": "shortest distance across 3.52 Å (Te–K, the film's atom first); contacts within 1.17 times their covalent radii and 0.7 Å of both atoms' shortest: Te–K 6.3 per nm² at 3.52–3.97 Å", "structure": {"cell_A": [[-7.972, 0.0, 0.0], [-3.986, -15.945, 0.0], [0.0, 0.0, 61.44]], "symbols": "H K Mg H H K H H K Mg H H K H H K Mg H H K H H K Mg H H K H H K Mg H H K H H K Mg H H K H H K Mg H H K H H K Mg H H K H H K Mg H H K H H K Mg H H K H H K Mg H H K H H K Mg H H K H H K Mg H H K H H K Mg H H K H H K Mg H H K H H K Mg H H K H H K Mg H H K H H K Mg H H K H H K Mg H H K H H K Mg H H K H H K Mg H H K H H K Mg H H K H H K Mg H H K H H K Mg H H K H Te Bi Te Bi Te Te Bi Te Bi Te Te Bi Te Bi Te Te Bi Te Bi Te Te Bi Te Bi Te Te Bi Te Bi Te Te Bi Te Bi Te Te Bi Te Bi Te Te Bi Te Bi Te Te Bi Te Bi Te Te Bi Te Bi Te Te Bi Te Bi Te Te Bi Te Bi Te Te Bi Te Bi Te Te Bi Te Bi Te Te Bi Te Bi Te Te Bi Te Bi Te Te Bi Te Bi Te Te Bi Te Bi Te Te Bi Te Bi Te Te Bi Te Bi Te", "substrate_atoms": 168, "positions_from_the_learned_potential_A": [[-7.98, -11.96, 6.84], [-5.98, -9.97, 6.87], [-7.97, -11.96, 8.81], [-5.98, -11.95, 8.83], [-7.97, -9.97, 8.83], [-5.99, -9.97, 10.75], [-7.98, -11.96, 10.81], [-5.98, -9.97, 13.52], [-7.97, -11.96, 13.57], [-5.98, -9.97, 15.52], [-7.97, -9.97, 15.52], [-5.98, -11.96, 15.52], [-7.97, -11.96, 17.46], [-5.98, -9.97, 17.51], [-7.98, -11.96, 20.17], [-5.98, -9.96, 20.3], [-7.98, -11.96, 22.2], [-5.98, -11.95, 22.15], [-7.97, -9.97, 22.15], [-5.98, -9.97, 24.16], [-3.99, -7.98, 24.14], [-7.98, -7.98, 6.84], [-5.98, -5.98, 6.87], [-7.97, -7.97, 8.81], [-5.98, -7.97, 8.83], [-7.97, -5.98, 8.83], [-5.99, -5.98, 10.75], [-7.98, -7.97, 10.81], [-5.98, -5.98, 13.52], [-7.97, -7.97, 13.57], [-5.98, -5.98, 15.52], [-7.97, -5.98, 15.52], [-5.98, -7.97, 15.52], [-7.97, -7.97, 17.46], [-5.98, -5.98, 17.51], [-7.98, -7.97, 20.18], [-5.98, -5.98, 20.31], [-7.98, -7.97, 22.22], [-5.98, -7.97, 22.15], [-7.97, -5.98, 22.16], [-5.97, -5.98, 24.14], [-3.99, -3.98, 24.14], [-7.98, -3.99, 6.84], [-5.98, -2.0, 6.87], [-7.97, -3.99, 8.81], [-5.98, -3.98, 8.83], [-7.97, -1.99, 8.83], [-5.99, -2.0, 10.75], [-7.98, -3.99, 10.81], [-5.98, -1.99, 13.52], [-7.97, -3.99, 13.57], [-5.98, -1.99, 15.52], [-7.97, -1.99, 15.52], [-5.98, -3.99, 15.52], [-7.97, -3.99, 17.46], [-5.98, -1.99, 17.51], [-7.98, -3.99, 20.18], [-5.98, -1.99, 20.31], [-7.98, -3.99, 22.22], [-5.98, -3.98, 22.15], [-7.97, -1.99, 22.16], [-5.98, -2.0, 24.15], [-7.97, -15.93, 24.13], [-3.99, -11.96, 6.84], [-9.97, -9.97, 6.87], [-3.99, -11.96, 8.81], [-9.97, -11.95, 8.83], [-3.98, -9.97, 8.83], [-9.97, -9.97, 10.75], [-3.99, -11.96, 10.81], [-9.97, -9.97, 13.52], [-3.99, -11.96, 13.57], [-9.97, -9.97, 15.52], [-3.99, -9.97, 15.52], [-9.97, -11.96, 15.52], [-3.99, -11.96, 17.46], [-9.97, -9.97, 17.51], [-3.99, -11.96, 20.17], [-9.96, -9.96, 20.31], [-3.98, -11.96, 22.21], [-9.96, -11.96, 22.15], [-3.98, -9.97, 22.16], [-9.96, -9.99, 24.27], [-7.95, -7.98, 24.14], [-3.99, -7.98, 6.84], [-2.0, -5.98, 6.87], [-3.99, -7.97, 8.81], [-2.0, -7.97, 8.83], [-3.98, -5.98, 8.83], [-2.0, -5.98, 10.75], [-3.99, -7.97, 10.81], [-1.99, -5.98, 13.52], [-3.99, -7.97, 13.57], [-1.99, -5.98, 15.52], [-3.99, -5.98, 15.52], [-9.97, -7.97, 15.52], [-3.99, -7.97, 17.46], [-1.99, -5.98, 17.51], [-3.98, -7.97, 20.18], [-1.99, -5.98, 20.32], [-3.97, -7.97, 22.22], [-9.96, -7.97, 22.17], [-3.98, -5.98, 22.16], [-1.99, -5.99, 24.32], [-7.96, -3.98, 24.14], [-3.99, -3.99, 6.84], [-2.0, -2.0, 6.87], [-3.99, -3.99, 8.81], [-2.0, -3.98, 8.83], [-3.98, -1.99, 8.83], [-2.0, -2.0, 10.75], [-3.99, -3.99, 10.81], [-1.99, -1.99, 13.52], [-3.99, -3.99, 13.57], [-1.99, -1.99, 15.52], [-3.99, -1.99, 15.52], [-1.99, -3.99, 15.52], [-3.99, -3.99, 17.46], [-1.99, -1.99, 17.51], [-3.98, -3.99, 20.18], [-1.99, -2.0, 20.32], [-3.97, -3.98, 22.22], [-1.99, -3.99, 22.16], [-3.98, -1.99, 22.16], [-1.99, -1.97, 24.29], [-11.95, -15.94, 24.13], [-3.99, -0.0, 6.84], [-5.98, -13.96, 6.87], [-7.97, -15.94, 8.81], [-5.98, -15.94, 8.83], [-7.97, -13.95, 8.83], [-5.99, -13.96, 10.75], [-3.99, -0.0, 10.81], [-5.98, -13.95, 13.52], [-7.97, -15.94, 13.57], [-5.98, -13.95, 15.52], [-7.97, -13.95, 15.52], [-5.98, -15.94, 15.52], [-7.97, -15.94, 17.46], [-5.98, -13.95, 17.51], [-3.98, -0.0, 20.18], [-5.98, -13.95, 20.31], [-7.96, -15.94, 22.21], [-5.98, -15.94, 22.16], [-7.97, -13.95, 22.15], [-5.98, -13.93, 24.22], [-3.98, -11.96, 24.12], [-0.01, -0.0, 6.84], [-9.97, -13.96, 6.87], [-3.99, -15.94, 8.81], [-9.97, -15.94, 8.83], [-3.98, -13.95, 8.83], [-9.97, -13.96, 10.75], [-0.0, -0.0, 10.81], [-9.97, -13.95, 13.52], [-11.96, -15.94, 13.57], [-9.97, -13.95, 15.52], [-3.99, -13.95, 15.52], [-9.97, -15.94, 15.52], [-11.96, -15.94, 17.46], [-9.97, -13.95, 17.51], [-0.0, -0.0, 20.17], [-9.97, -13.96, 20.3], [-3.99, -15.94, 22.21], [-5.98, -0.0, 22.15], [-3.98, -13.95, 22.15], [-9.96, -13.98, 24.2], [-7.97, -11.96, 24.12], [-7.22, -3.79, 54.6], [-8.56, -6.07, 52.99], [-1.92, -3.79, 51.0], [-7.26, -3.79, 49.06], [-8.59, -6.07, 47.45], [-1.93, -3.8, 44.63], [-3.27, -6.07, 43.02], [-8.58, -6.07, 41.08], [-1.94, -3.79, 39.14], [-3.28, -6.07, 37.53], [-8.58, -6.08, 34.72], [-1.94, -3.79, 33.1], [-7.28, -3.8, 31.14], [-8.6, -6.07, 29.21], [-1.98, -3.8, 27.57], [-3.24, -6.07, 54.6], [-4.57, -8.35, 52.99], [-5.91, -6.07, 51.0], [-3.27, -6.07, 49.06], [-4.61, -8.35, 47.45], [-5.92, -6.08, 44.63], [-7.25, -8.35, 43.02], [-4.6, -8.35, 41.08], [-5.93, -6.07, 39.14], [-7.26, -8.35, 37.53], [-4.59, -8.35, 34.72], [-5.93, -6.07, 33.1], [-3.28, -6.07, 31.15], [-4.6, -8.36, 29.2], [-5.95, -6.07, 27.64], [-3.24, -10.63, 54.6], [-4.57, -12.9, 52.99], [-5.91, -10.63, 51.0], [-3.27, -10.63, 49.06], [-4.61, -12.91, 47.45], [-5.92, -10.63, 44.63], [-7.25, -12.91, 43.02], [-4.6, -12.91, 41.08], [-5.93, -10.63, 39.14], [-7.26, -12.91, 37.53], [-4.59, -12.91, 34.72], [-5.93, -10.63, 33.1], [-3.29, -10.64, 31.15], [-4.6, -12.92, 29.2], [-5.96, -10.64, 27.61], [-7.22, -8.35, 54.6], [-8.56, -10.62, 52.99], [-9.9, -8.35, 51.0], [-7.26, -8.35, 49.06], [-8.59, -10.63, 47.45], [-9.9, -8.35, 44.63], [-3.27, -10.63, 43.02], [-8.58, -10.63, 41.08], [-9.92, -8.35, 39.14], [-3.28, -10.63, 37.53], [-8.58, -10.63, 34.72], [-9.91, -8.35, 33.1], [-7.28, -8.35, 31.14], [-8.59, -10.6, 29.2], [-9.95, -8.33, 27.57], [-11.21, -15.18, 54.6], [-0.59, -1.51, 52.99], [-5.91, -15.18, 51.0], [-11.24, -15.18, 49.06], [-0.62, -1.52, 47.45], [-5.92, -15.19, 44.63], [-3.27, -1.52, 43.02], [-0.61, -1.52, 41.08], [-5.93, -15.18, 39.14], [-3.28, -1.52, 37.53], [-0.6, -1.52, 34.72], [-5.93, -15.18, 33.1], [-11.26, -15.19, 31.14], [-0.62, -1.53, 29.21], [-5.96, -15.21, 27.58], [-7.22, -12.91, 54.6], [-8.56, -15.18, 52.99], [-9.9, -12.91, 51.0], [-7.26, -12.9, 49.06], [-8.59, -15.18, 47.45], [-9.9, -12.91, 44.63], [-11.24, -15.18, 43.02], [-8.58, -15.19, 41.08], [-9.92, -12.9, 39.14], [-11.25, -15.18, 37.53], [-8.58, -15.19, 34.72], [-9.91, -12.91, 33.1], [-7.28, -12.89, 31.14], [-8.58, -15.16, 29.2], [-9.94, -12.88, 27.59], [-3.24, -1.52, 54.6], [-4.57, -3.79, 52.99], [-5.91, -1.52, 51.0], [-3.27, -1.51, 49.06], [-4.61, -3.8, 47.45], [-5.92, -1.52, 44.63], [-7.25, -3.79, 43.02], [-4.6, -3.8, 41.08], [-5.93, -1.51, 39.14], [-7.26, -3.8, 37.53], [-4.59, -3.8, 34.72], [-5.93, -1.52, 33.1], [-3.28, -1.51, 31.15], [-4.6, -3.79, 29.2], [-5.95, -1.5, 27.62]], "relaxed_positions_A": [[-7.98, -11.96, 6.84], [-5.98, -9.97, 6.87], [-7.97, -11.96, 8.81], [-5.98, -11.95, 8.83], [-7.97, -9.97, 8.83], [-5.99, -9.97, 10.75], [-7.98, -11.96, 10.81], [-5.98, -9.97, 13.52], [-7.97, -11.96, 13.57], [-5.98, -9.97, 15.52], [-7.97, -9.97, 15.52], [-5.98, -11.96, 15.52], [-7.97, -11.96, 17.46], [-5.98, -9.97, 17.51], [-7.97, -11.96, 20.22], [-5.98, -9.96, 20.28], [-7.97, -11.96, 22.21], [-5.98, -11.95, 22.2], [-7.97, -9.96, 22.2], [-5.98, -9.95, 24.15], [-3.99, -7.97, 24.19], [-7.98, -7.98, 6.84], [-5.98, -5.98, 6.87], [-7.97, -7.97, 8.81], [-5.98, -7.97, 8.83], [-7.97, -5.98, 8.83], [-5.99, -5.98, 10.75], [-7.98, -7.97, 10.81], [-5.98, -5.98, 13.52], [-7.97, -7.97, 13.57], [-5.98, -5.98, 15.52], [-7.97, -5.98, 15.52], [-5.98, -7.97, 15.52], [-7.97, -7.97, 17.46], [-5.98, -5.98, 17.51], [-7.98, -7.97, 20.22], [-5.98, -5.98, 20.28], [-7.98, -7.97, 22.22], [-5.98, -7.97, 22.2], [-7.98, -5.98, 22.21], [-5.98, -5.98, 24.13], [-3.99, -3.99, 24.19], [-7.98, -3.99, 6.84], [-5.98, -2.0, 6.87], [-7.97, -3.99, 8.81], [-5.98, -3.98, 8.83], [-7.97, -1.99, 8.83], [-5.99, -2.0, 10.75], [-7.98, -3.99, 10.81], [-5.98, -1.99, 13.52], [-7.97, -3.99, 13.57], [-5.98, -1.99, 15.52], [-7.97, -1.99, 15.52], [-5.98, -3.99, 15.52], [-7.97, -3.99, 17.46], [-5.98, -1.99, 17.51], [-7.98, -3.99, 20.22], [-5.98, -2.0, 20.28], [-7.98, -3.99, 22.22], [-5.98, -3.99, 22.2], [-7.98, -1.99, 22.2], [-5.98, -2.01, 24.14], [-7.97, -15.94, 24.19], [-3.99, -11.96, 6.84], [-9.97, -9.97, 6.87], [-3.99, -11.96, 8.81], [-9.97, -11.95, 8.83], [-3.98, -9.97, 8.83], [-9.97, -9.97, 10.75], [-3.99, -11.96, 10.81], [-9.97, -9.97, 13.52], [-3.99, -11.96, 13.57], [-9.97, -9.97, 15.52], [-3.99, -9.97, 15.52], [-9.97, -11.96, 15.52], [-3.99, -11.96, 17.46], [-9.97, -9.97, 17.51], [-3.98, -11.96, 20.22], [-9.96, -9.97, 20.28], [-3.98, -11.96, 22.22], [-9.96, -11.96, 22.2], [-3.98, -9.96, 22.2], [-9.96, -9.99, 24.23], [-7.97, -7.97, 24.19], [-3.99, -7.98, 6.84], [-2.0, -5.98, 6.87], [-3.99, -7.97, 8.81], [-2.0, -7.97, 8.83], [-3.98, -5.98, 8.83], [-2.0, -5.98, 10.75], [-3.99, -7.97, 10.81], [-1.99, -5.98, 13.52], [-3.99, -7.97, 13.57], [-1.99, -5.98, 15.52], [-3.99, -5.98, 15.52], [-9.97, -7.97, 15.52], [-3.99, -7.97, 17.46], [-1.99, -5.98, 17.51], [-3.98, -7.97, 20.22], [-1.99, -5.98, 20.28], [-3.97, -7.97, 22.22], [-9.96, -7.97, 22.21], [-3.98, -5.98, 22.2], [-1.99, -5.98, 24.27], [-7.97, -3.99, 24.19], [-3.99, -3.99, 6.84], [-2.0, -2.0, 6.87], [-3.99, -3.99, 8.81], [-2.0, -3.98, 8.83], [-3.98, -1.99, 8.83], [-2.0, -2.0, 10.75], [-3.99, -3.99, 10.81], [-1.99, -1.99, 13.52], [-3.99, -3.99, 13.57], [-1.99, -1.99, 15.52], [-3.99, -1.99, 15.52], [-1.99, -3.99, 15.52], [-3.99, -3.99, 17.46], [-1.99, -1.99, 17.51], [-3.98, -3.99, 20.22], [-1.99, -1.99, 20.28], [-3.97, -3.99, 22.22], [-1.99, -3.98, 22.21], [-3.98, -1.99, 22.2], [-1.99, -1.97, 24.25], [-11.96, -15.94, 24.19], [-3.99, -0.0, 6.84], [-5.98, -13.96, 6.87], [-7.97, -15.94, 8.81], [-5.98, -15.94, 8.83], [-7.97, -13.95, 8.83], [-5.99, -13.96, 10.75], [-3.99, -0.0, 10.81], [-5.98, -13.95, 13.52], [-7.97, -15.94, 13.57], [-5.98, -13.95, 15.52], [-7.97, -13.95, 15.52], [-5.98, -15.94, 15.52], [-7.97, -15.94, 17.46], [-5.98, -13.95, 17.51], [-3.98, -0.0, 20.22], [-5.98, -13.95, 20.28], [-7.96, -15.94, 22.22], [-5.98, -15.94, 22.2], [-7.97, -13.95, 22.2], [-5.98, -13.92, 24.19], [-3.99, -11.96, 24.19], [-0.01, -0.0, 6.84], [-9.97, -13.96, 6.87], [-3.99, -15.94, 8.81], [-9.97, -15.94, 8.83], [-3.98, -13.95, 8.83], [-9.97, -13.96, 10.75], [-0.0, -0.0, 10.81], [-9.97, -13.95, 13.52], [-11.96, -15.94, 13.57], [-9.97, -13.95, 15.52], [-3.99, -13.95, 15.52], [-9.97, -15.94, 15.52], [-11.96, -15.94, 17.46], [-9.97, -13.95, 17.51], [-0.0, -0.0, 20.22], [-9.96, -13.96, 20.28], [-3.99, -15.94, 22.22], [-5.98, -0.0, 22.2], [-3.99, -13.95, 22.2], [-9.96, -13.98, 24.18], [-7.97, -11.96, 24.19], [-7.23, -3.79, 54.65], [-8.57, -6.07, 53.04], [-1.93, -3.79, 51.05], [-7.27, -3.79, 49.11], [-8.6, -6.07, 47.49], [-1.94, -3.8, 44.68], [-3.28, -6.07, 43.07], [-8.59, -6.07, 41.13], [-1.95, -3.79, 39.19], [-3.29, -6.07, 37.58], [-8.59, -6.07, 34.76], [-1.95, -3.79, 33.15], [-7.28, -3.8, 31.17], [-8.6, -6.07, 29.24], [-1.97, -3.8, 27.58], [-3.24, -6.07, 54.65], [-4.58, -8.35, 53.04], [-5.92, -6.07, 51.05], [-3.28, -6.07, 49.11], [-4.62, -8.35, 47.49], [-5.93, -6.07, 44.68], [-7.26, -8.35, 43.07], [-4.6, -8.35, 41.13], [-5.94, -6.07, 39.19], [-7.27, -8.35, 37.58], [-4.6, -8.35, 34.76], [-5.93, -6.07, 33.15], [-3.28, -6.07, 31.18], [-4.6, -8.36, 29.23], [-5.95, -6.07, 27.65], [-3.24, -10.63, 54.65], [-4.58, -12.9, 53.04], [-5.92, -10.63, 51.05], [-3.28, -10.62, 49.11], [-4.62, -12.91, 47.49], [-5.93, -10.63, 44.68], [-7.26, -12.9, 43.07], [-4.6, -12.91, 41.13], [-5.94, -10.62, 39.19], [-7.27, -12.91, 37.58], [-4.6, -12.91, 34.76], [-5.93, -10.63, 33.15], [-3.28, -10.64, 31.18], [-4.6, -12.93, 29.23], [-5.95, -10.64, 27.63], [-7.23, -8.35, 54.65], [-8.57, -10.62, 53.04], [-9.91, -8.35, 51.05], [-7.27, -8.35, 49.11], [-8.6, -10.63, 47.49], [-9.91, -8.35, 44.68], [-3.28, -10.63, 43.07], [-8.59, -10.63, 41.13], [-9.92, -8.35, 39.19], [-3.29, -10.63, 37.58], [-8.59, -10.63, 34.76], [-9.92, -8.35, 33.15], [-7.28, -8.34, 31.17], [-8.59, -10.6, 29.24], [-9.94, -8.34, 27.59], [-11.22, -15.18, 54.65], [-0.6, -1.51, 53.04], [-5.92, -15.18, 51.05], [-11.25, -15.18, 49.11], [-0.63, -1.52, 47.49], [-5.93, -15.18, 44.68], [-3.28, -1.51, 43.07], [-0.62, -1.52, 41.13], [-5.94, -15.18, 39.19], [-3.29, -1.52, 37.58], [-0.61, -1.52, 34.76], [-5.93, -15.18, 33.15], [-11.26, -15.19, 31.17], [-0.62, -1.54, 29.24], [-5.95, -15.2, 27.6], [-7.23, -12.9, 54.65], [-8.57, -15.18, 53.04], [-9.91, -12.9, 51.05], [-7.27, -12.9, 49.11], [-8.6, -15.18, 47.49], [-9.91, -12.91, 44.68], [-11.25, -15.18, 43.07], [-8.59, -15.18, 41.13], [-9.92, -12.9, 39.19], [-11.26, -15.18, 37.58], [-8.59, -15.18, 34.76], [-9.92, -12.9, 33.15], [-7.27, -12.9, 31.17], [-8.59, -15.16, 29.23], [-9.94, -12.88, 27.61], [-3.24, -1.51, 54.65], [-4.58, -3.79, 53.04], [-5.92, -1.51, 51.05], [-3.28, -1.51, 49.11], [-4.62, -3.79, 47.49], [-5.93, -1.52, 44.68], [-7.26, -3.79, 43.07], [-4.6, -3.79, 41.13], [-5.94, -1.51, 39.19], [-7.27, -3.79, 37.58], [-4.6, -3.8, 34.76], [-5.93, -1.51, 33.15], [-3.28, -1.51, 31.18], [-4.59, -3.79, 29.23], [-5.95, -1.5, 27.64]], "largest_force_eV_per_A": 0.016}, "notes_on_the_results": {"warnings": ["Spin–orbit coupling may close or invert Bi₂Te₃'s gap, so its edges may be out by a few tenths of an eV.", "The gap is broken only by edges that were corrected afterwards, with no charge allowed to follow.", "The joined cell has next to no gap in r²SCAN, so the offsets depend on how the states there are filled.", "The comparison with measurements had no search of the whole zone, and took every spin–orbit shift from r²SCAN, so it doesn't test how the edges of K₂MgH₄ and Bi₂Te₃ are found here."]}, "run_times": ["structure search with the learned potential PET-MAD and D3 (273 atoms): 412 s on 16 vCPUs (AMD EPYC).", "r²SCAN+rVV10 potentials and edges of a bulk crystal in our DFT code, 2 runs (5 to 7 atoms): 5 to 7 s each on 16 vCPUs (AMD EPYC).", "HSE06 band edges of a bulk crystal in our DFT code, 2 runs (5 to 7 atoms): 7 to 10 s each on 16 vCPUs (AMD EPYC).", "r²SCAN+rVV10 relaxation of a slab in our DFT code, 3 runs (105 to 273 atoms): 196 to 2,393 s each on 16 vCPUs (Intel Xeon).", "r²SCAN+rVV10 single point of a slab in our DFT code (273 atoms): 499 s on 60 vCPUs (Intel Xeon).", "r²SCAN+rVV10 single point of a slab in our DFT code, 2 runs (105 to 168 atoms): 109 to 270 s each on 16 vCPUs (Intel Xeon).", "HSE06 band edges of K₂MgH₄, at listed points and over the zone, in our DFT code (7 atoms): 14 s on 16 vCPUs (AMD EPYC).", "HSE06 band edges of Bi₂Te₃, at listed points and over the zone, in our DFT code (5 atoms): 14 s on 16 vCPUs (AMD EPYC).", "HSE06 band edges of Bi₂Te₃ over the zone, without and with spin–orbit coupling, each started from r²SCAN, in our DFT code (5 atoms): 174 s on 16 vCPUs (Intel Xeon)."]}